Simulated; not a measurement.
{"formula": "Bi2RuO6", "space_group": "C2/m", "property": "magnetic ground state among collinear orders", "method": {"name": "r²SCAN", "program": "dft", "known_error": "On insulators without a U in our tests, it told rightly whether a magnet has a net moment or is an antiferromagnet in 124 of 135, missed measured ordered moments by 0.4 μB on average, and gave an order to 9 of 22 that really have none."}, "notes": ["The moments are spins alone, and a site's is that within a sphere whose radius is about 0.4 of its atom's shortest bond. That holds only a third to three quarters of a 4d or 5d ion's spin.", "A label such as O4 counts that element's sites, in the structure's order.", "The values with spin–orbit coupling rest on a further run, with no atom moved and the spins started along c. All the others leave it out.", "The ground state's band edges weren't searched for again with spin–orbit coupling, so its gap with that may be too wide. The ground state's two gaps alone don't show whether spin–orbit coupling has inverted the bands.", "The magnetic orders were compared without spin–orbit coupling, which is strong on Ru, and can change which is lowest."], "caution": "Some of these results are doubtful; see the notes after them.", "values": {"magnetic_order": "antiferromagnetic", "kind_of_order_is_decided_in_this_method": true, "net_moment_μB_per_formula_unit": 0.0, "site_moments_μB": {"Ru": [0.64, -0.64], "O4": [0.04, -0.04], "O5": [0.06, -0.06]}, "with_spin_orbit": {"sizes_of_spin_moments_μB": {"Ru": 0.63}}, "without_it_on_the_same_k_points": {"sizes_of_spin_moments_μB": {"Ru": 0.65}}, "list_of_orders": [{"order": "the ground state's order (spins opposed in all of the Ru–Ru pairs at 3.29 Å, all at 3.81 Å and none at 4.77 Å)", "energy_meV_per_magnetic_atom": -101}, {"order": "spins opposed in all of the Ru–Ru pairs at 3.29 Å, all at 3.81 Å and all at 4.77 Å", "energy_meV_per_magnetic_atom": -100}, {"order": "spins opposed in none of the Ru–Ru pairs at 3.29 Å, all at 3.81 Å and all at 4.77 Å", "energy_meV_per_magnetic_atom": -94}, {"order": "spins opposed in none of the Ru–Ru pairs at 3.29 Å, all at 3.81 Å and none at 4.77 Å", "energy_meV_per_magnetic_atom": -94}, {"order": "no moments", "energy_meV_per_magnetic_atom": 0}]}, "structure": {"cell": {"a": 15.846, "b": 3.809, "c": 8.064, "beta": 102}, "sites": [["Bi", "4i", 0.1629, 0, 0.0712], ["Bi", "4i", 0.177, 0, 0.6068], ["Ru", "4i", 0.4977, 0, 0.2951], ["O", "4i", 0.0045, 0, 0.7016], ["O", "4i", 0.2312, 0, 0.3635], ["O", "4i", 0.2549, 0, 0.8826], ["O", "4i", 0.3887, 0, 0.1693], ["O", "4i", 0.4258, 0, 0.8363], ["O", "4i", 0.4222, 0, 0.4894]], "relaxed_in": "r²SCAN", "starting_structure": "a guess, made by putting other elements into another crystal's structure, and relaxing or resizing it with learned potentials"}, "ground_state": {"method": "r²SCAN", "program": "dft", "energy_above_hull_meV_per_atom": 0}, "notes_on_the_results": {"notes": ["By their coarse meshes of k-points, the list's energies can be several meV off.", "Spins are opposed in all of the Ru–Ru pairs at 3.29 Å and in all at 3.81 Å. The spins form (1 1 −1) layers 1.4 to 2.0 Å apart, two up and two down. The pairs that O bridges at over 140° are Ru–O–Ru at 3.81 Å (177°), all opposed.", "This is the lowest state found from 20 collinear starts. The list's distances and energies, per Ru, are from rougher runs with fewer k-points, on one structure close to the final one. With the two compared states relaxed and with the full k-points, this state lies 91 meV per Ru below the state without moments. In the list, the state at 0 is a metal.", "Without a U, the gap in r²SCAN of a compound with moments on an open d shell can be several times too narrow."]}}